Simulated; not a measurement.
{"property": "cleavage with guests", "host": "InP", "host_structure": "zinc-blende", "plane": "(1 1 0)", "guest": "H between sites", "coverage": "2.03 per nm², which is 1 in 2 of the plane's own cells", "series": ["The cleavage of zinc-blende InP on (1 1 0), with guests between sites, 1 in 2 cells", "The cleavage of zinc-blende InP on (1 1 0), with H between sites"], "definition": "The guests lie in an ordered sheet at the cut. The work of separation is the energy to part the crystal at a cut, per unit area, and so is the sum of the two new faces' energies. The rigid one moves the two sides apart with no atom relaxed, and the traction is its slope with the opening. The relaxed work's change for each guest is the guest's energy on the new face less that in the crystal, which is the segregation energy in Rice and Wang's theory of embrittlement. A negative one weakens the crystal. The number of guests is fixed, as in a fast fracture, and every cell is neutral. The relaxed work takes them from their lowest form in the crystal to their lowest on a face, and the rigid one parts the crystal as it has relaxed around them. The rigid values are those of one cut. The cut one layer further along, or one that leaves the guests on the other half, can be weaker. Other defects of the same atoms in the crystal, such as a guest on a host atom's site, with that atom pushed out, weren't searched, and may be lower. The z axis is the plane's normal, so a slab's upper face is (1 1 0).", "method": "r²SCAN in VASP 6.6.1 (a patched build), on 28 sites that are 14.6 Å thick, in a cell of 7.23 × 7.23 Å at 109°, with about 12.5 Å of vacuum once they're apart. The learned potential PET-MAD ranked the plane's cuts, of which r²SCAN's lowest was taken, and searched the clean faces for a reconstruction in this cell. It then relaxed the guest from a grid over the faces and from just under them, and from the crystal's empty spheres and bonds near the cut, in 312 relaxations. r²SCAN relaxed the lowest forms, and every value and structure here is DFT's. In the crystal the plane's lattice and the cell's lean were held, and its height relaxed on the coarser mesh, so the traction at no opening isn't quite zero. Moments were tried with the guest in the crystal and on a face. Proposed forms in which a layer peels off were left out, since in a metastable crystal they begin another phase. So were clean faces on which the search's heat or hard shakes had put an atom on another element's site, or sunk one metal below another, which takes diffusion. The slab's middle, with 4 of its atoms, was held as in the crystal. The rest was relaxed on 8 k-points, and the energy is on 25 k-points, with Gaussian smearing of 0.1 eV and, where its faces differ, a dipole correction. A relaxation had that only if the slab has a gap and its two vacuum levels differ by over 1 eV. The closed cell has the same points in the plane, and its cut was opened by lengthening its third vector, with fewer points along that as it opens. All values are from plane waves to 600 eV and the PAW datasets In_d_GW, P_h and H_GW. Stresses were corrected for the basis's Pulay stress. Moments, parallel on each face, were tried on the atoms that lose bonds, in the rigid cut and in any low slab with a gap under 0.6 eV. A magnetic state is given if it's over 4 meV lower, so where moments are just setting in, a traction can be too high by a few per cent of the peak. PBEsol and r²SCAN+rVV10 repeated the key energies, and the traction at r²SCAN's peak, as single points on its structures, strained to their own lattices, but for r²SCAN+rVV10, which is on r²SCAN's. HSE06 repeated the relaxed work on the unstrained structures and 8 k-points, with r²SCAN's change to the finer mesh added. The other functionals had the starting moments of r²SCAN's magnetic states, and tried no others. Bader's charges are from critic2. Neighbours are listed out to 3.12 Å, or to 1.22 times the nearest one's distance if that is more, and gaps are those on the k-mesh. There is no spin–orbit coupling, zero-point motion or temperature.", "known_errors": "Values of this sort haven't been checked against measurements. In a few tests, a finer k-mesh, a thicker slab or single points in a second code, our DFT code, moved a guest's change in the relaxed work by about 0.01 eV, or under 1% of its cell's work. A harder search of 9 random cases moved none by over 0.01 eV. Those forms are included, but a face, or a guest on a site, may have a lower one too. The changes in the rigid work and the traction depend far more on the guest's form, and on how it lies to the cut: with N in AlN, two equally low forms give the first as 0.0 and −1.0 eV. ", "doubts": ["Some of these results are doubtful; see the notes after them."], "change_in_the_relaxed_work_eV_per_guest": {"r2SCAN": -1.42, "PBEsol": -1.19, "r2SCAN+rVV10": -1.41, "HSE06": -1.45}, "agreement_on_that_change": "The methods agree on the sign. They span 0.26 eV, or 19% of their mean size.", "change_in_the_relaxed_work_percent": {"r2SCAN": -32.1, "PBEsol": -28.3, "r2SCAN+rVV10": -27.2, "HSE06": -34.5}, "change_in_the_rigid_work_eV_per_guest": {"r2SCAN": -0.94, "PBEsol": -0.9, "r2SCAN+rVV10": -0.91}, "change_in_the_peak_traction_percent": {"r2SCAN": -11.4, "PBEsol": -10.9, "r2SCAN+rVV10": -10.8}, "agreement_on_the_traction's_change": "The methods agree on the sign. They span 0.6 percentage points, or 5% of their mean size.", "relaxed_work_of_separation_J_per_m2": {"with_guests": {"r2SCAN": 0.976, "PBEsol": 0.99, "r2SCAN+rVV10": 1.223, "HSE06": 0.891}, "clean": {"r2SCAN": 1.437, "PBEsol": 1.382, "r2SCAN+rVV10": 1.681, "HSE06": 1.36}}, "peak_traction_GPa": {"with_guests": {"r2SCAN": 12.8, "PBEsol": 12.7, "r2SCAN+rVV10": 13.5}, "clean": {"r2SCAN": 14.5, "PBEsol": 14.3, "r2SCAN+rVV10": 15.1}}, "cut": {"bonds_broken_in_the_cell": "4 In–P of 2.56 Å", "outermost_atoms": "2 In + 2 P on both faces", "gap_between_its_atomic_planes_ang": 2.09}, "perfect_crystal_r2SCAN": {"space_group": "F-43m (216)", "conventional_cell_to_which_the_indices_refer": {"a_ang": 5.906}, "gap_eV": 1.02, "atoms": [{"element": "In", "neighbours_ang": "4 P at 2.558", "bader_charge_e": 0.95}, {"element": "P", "neighbours_ang": "4 In at 2.558", "bader_charge_e": -0.95}]}, "guest_in_the_crystal_r2SCAN": {"distance_from_the_cut's_middle_ang": 0.56, "neighbours_ang": "1 P at 1.453, 1 In at 2.739, 2 In at 2.760, 2 P at 2.824, 1 P at 2.933", "bader_charge_e": -0.42, "moment_muB": 0.06, "expansion_along_the_normal_ang": 0.12, "gap_eV": 0.0, "starts_on_the_coarser_mesh": [{"start": "one of the search's", "energy_eV": 0.08, "distance_from_the_cut's_middle_ang": 0.35, "neighbours_ang": "1 P at 1.481, 1 In at 2.055"}, {"start": "one of the search's", "energy_eV": 0.17, "distance_from_the_cut's_middle_ang": 1.09, "neighbours_ang": "1 P at 1.452, 1 In at 2.060"}, {"start": "one of the search's", "energy_eV": 0.07, "distance_from_the_cut's_middle_ang": 0.49, "neighbours_ang": "1 P at 1.459, 2 In at 2.716, 1 In at 2.731, 1 P at 2.854, 1 P at 2.868, 1 P at 2.952"}, {"start": "a trial of moments on every atom", "energy_eV": 0.04, "distance_from_the_cut's_middle_ang": 0.37, "neighbours_ang": "1 P at 1.489, 1 In at 2.055", "moment_muB": 0.0}, {"start": "a trial of moments on every atom", "ended": "as the one given"}, {"start": "the largest empty sphere, with a moment", "energy_eV": 0.52, "distance_from_the_cut's_middle_ang": 1.05, "neighbours_ang": "4 P at 2.558, 1 In at 2.950, 5 In at 2.961", "moment_muB": 0.3}, {"start": "a shake of the best", "energy_eV": 0.0}], "structure": {"cell_ang": [[4.176, -5.906, 0.0], [4.176, 5.906, 0.0], [-2.088, -2.953, 14.738]], "atoms_ang": ["In 2.232 2.900 1.144", "P 0.043 -1.421 1.130", "In 4.218 5.942 3.244", "P 2.142 1.490 3.256", "In 6.307 8.882 5.351", "P 4.218 4.454 5.328", "In 8.395 11.831 7.427", "P 6.309 7.400 7.440", "In 10.483 14.783 9.533", "P 8.398 10.353 9.521", "In 12.574 17.732 11.621", "P 10.484 13.309 11.636", "In 14.659 20.684 13.733", "P 12.585 16.252 13.727", "In 6.206 2.900 1.136", "P 4.219 -1.753 0.681", "In 8.393 5.867 3.215", "P 6.293 1.486 3.240", "In 10.480 8.883 5.323", "P 8.393 4.441 5.353", "In 12.570 11.825 7.442", "P 10.479 7.393 7.395", "In 14.659 14.778 9.471", "P 12.568 10.349 9.535", "In 16.744 17.730 11.627", "P 14.658 13.290 11.539", "In 18.835 20.721 13.578", "P 16.733 16.249 13.727", "H 12.575 9.204 -0.494"]}}, "guest_on_a_face_r2SCAN": {"face": "upper", "height_over_the_host's_outermost_atom_ang": 0.65, "neighbours_ang": "1 P at 1.416", "bader_charge_e": -0.45, "moment_muB": 0.0, "slab_gap_eV": 0.33, "ionisation_energy_of_the_highest_filled_level_which_may_be_a_surface_state_eV": {"upper_face": 4.36, "lower_face": 4.66}, "moment_muB_per_cell": 1.0, "starts_on_the_coarser_mesh": [{"start": "one of the search's", "energy_eV": 0.28, "face": "upper", "height_over_the_host's_outermost_atom_ang": 0.65, "neighbours_ang": "1 P at 1.415"}, {"start": "one of the search's", "energy_eV": 0.56, "face": "upper", "height_over_the_host's_outermost_atom_ang": -1.62, "neighbours_ang": "1 P at 1.427, 1 In at 2.599, 1 P at 2.677, 1 In at 2.702, 1 In at 2.797, 1 P at 3.118"}, {"start": "a trial of moments", "energy_eV": 0.23, "face": "upper", "height_over_the_host's_outermost_atom_ang": 0.65, "neighbours_ang": "1 P at 1.415", "moment_muB": 0.0}, {"start": "a trial of moments", "energy_eV": 0.42, "face": "upper", "height_over_the_host's_outermost_atom_ang": -1.61, "neighbours_ang": "1 P at 1.424, 1 In at 2.619, 1 P at 2.674, 1 In at 2.709, 1 In at 2.789, 1 P at 3.115", "moment_muB": 0.0}, {"start": "a shake of the best", "ended": "as the one given"}], "structure": {"cell_ang": [[4.176, -5.906, 0.0], [4.176, 5.906, 0.0], [0.0, 0.0, 25.0]], "atoms_ang": ["In 2.070 3.367 6.687", "P -0.019 -1.303 6.029", "In 4.161 5.904 8.246", "P 2.073 1.474 8.354", "In 6.258 8.873 10.453", "P 4.166 4.459 10.399", "In 8.353 11.813 12.515", "P 6.265 7.383 12.515", "In 10.435 14.766 14.613", "P 8.356 10.332 14.590", "In 12.580 17.767 16.634", "P 10.471 13.329 16.721", "In 14.416 20.617 18.921", "P 12.475 16.124 18.632", "In 6.244 3.370 6.691", "P 4.158 -1.303 6.035", "In 8.338 5.905 8.251", "P 6.250 1.475 8.359", "In 10.432 8.881 10.453", "P 8.348 4.456 10.404", "In 12.529 11.813 12.515", "P 10.441 7.383 12.515", "In 14.638 14.784 14.575", "P 12.541 10.370 14.639", "In 16.706 17.691 16.811", "P 14.632 13.277 16.677", "In 18.967 21.055 18.349", "P 16.717 16.484 19.076", "H 4.308 5.193 19.725"]}}, "clean_slab_r2SCAN": {"slab_gap_eV": 1.37, "ionisation_energy_of_the_highest_filled_level_which_may_be_a_surface_state_eV": 5.4, "largest_move_from_the_crystal's_sites_ang": 0.61}, "rigid_opening_with_guests_r2SCAN": {"columns": ["opening_ang", "energy_J_per_m2", "traction_GPa", "gap_eV", "largest_moment_muB"], "rows": ["0 | 0.0 | 0.07 | 0.0 | 0.22", "0.25 | 0.134 | 9.31 | 0.0 | 0.22", "0.45 | 0.354 | 12.3 | 0.0 | 0.22", "0.61 | 0.557 | 12.8 | 0.0 | 0.22", "0.65 | 0.608 | 12.8 | 0.0 | 0.22", "0.9 | 0.918 | 11.7 | 0.0 | 0.21", "1.4 | 1.398 | 7.34 | 0.0 | 0.19", "2.2 | 1.768 | 2.55 | 0.0 | 0.16", "apart | 1.956 | – | 0.0 | 0.11"]}, "rigid_opening_clean_r2SCAN": {"columns": ["opening_ang", "energy_J_per_m2", "traction_GPa", "gap_eV"], "rows": ["0 | 0.0 | -0.01 | 1.02", "0.25 | 0.146 | 10.3 | 0.9", "0.45 | 0.391 | 13.7 | 0.81", "0.65 | 0.676 | 14.5 | 0.74", "0.9 | 1.028 | 13.4 | 0.64", "1.4 | 1.588 | 8.81 | 0.47", "2.2 | 2.039 | 3.15 | 0.4", "apart | 2.26 | – | 0.57"]}, "notes_on_the_results": {"doubts": ["From either of two starts, a single point for PBEsol's value kept under half the moments of the state that it repeats, so it may be another magnetic state's."]}, "run_times": ["r²SCAN relaxation of the crystal, in VASP (2 atoms): 186 s on 16 vCPUs (AMD EPYC).", "a search of cuts and their faces on the learned potential PET-MAD (14 atoms): 128 s on 16 vCPUs (AMD EPYC).", "r²SCAN relaxation of a slab, in VASP, 6 runs (14 to 29 atoms): 426 to 8,326 s each on 16 vCPUs (AMD EPYC).", "r²SCAN relaxation of a slab, from a shake, in VASP, 3 runs (14 to 29 atoms): 791 to 11,395 s each on 16 vCPUs (AMD EPYC, Intel Xeon).", "a search of faces in a wider cell on the learned potential PET-MAD (28 atoms): 194 s on 16 vCPUs (AMD EPYC).", "a search of a guest's sites on the learned potential PET-MAD (28 atoms): 241 s on 16 vCPUs (AMD EPYC).", "r²SCAN single point of the closed cell, in VASP, 5 runs (28 to 29 atoms): 348 to 2,823 s each on 16 vCPUs (AMD EPYC, Intel Xeon).", "r²SCAN single point of a slab, in VASP, 7 runs (28 to 29 atoms): 762 to 7,769 s each on 16 vCPUs (AMD EPYC, Intel Xeon).", "r²SCAN single point of a partly opened cut, in VASP, 15 runs (28 to 29 atoms): 1,337 to 12,346 s each on 16 vCPUs (AMD EPYC, Intel Xeon).", "PBEsol relaxation of the crystal, in VASP (2 atoms): 40 s on 16 vCPUs (AMD EPYC).", "PBEsol single point of the closed cell, in VASP, 3 runs (28 to 29 atoms): 506 to 3,359 s each on 16 vCPUs (AMD EPYC).", "PBEsol single point of a slab, in VASP, 5 runs (28 to 29 atoms): 645 to 4,225 s each on 16 vCPUs (AMD EPYC, Intel Xeon).", "PBEsol single point of a partly opened cut, in VASP, 3 runs (28 to 29 atoms): 765 to 2,497 s each on 16 vCPUs (AMD EPYC, Intel Xeon).", "r²SCAN+rVV10 single point of the closed cell, in VASP, 2 runs (28 to 29 atoms): 1,120 to 1,671 s each on 16 vCPUs (AMD EPYC).", "r²SCAN+rVV10 single point of a slab, in VASP, 4 runs (28 to 29 atoms): 1,199 to 6,827 s each on 16 vCPUs (AMD EPYC, Intel Xeon).", "r²SCAN+rVV10 single point of a partly opened cut, in VASP, 2 runs (28 to 29 atoms): 1,779 to 3,753 s each on 16 vCPUs (AMD EPYC).", "HSE06 single point of the closed cell, in VASP, 2 runs (28 to 29 atoms): 4,328 to 10,524 s each on 32 vCPUs (AMD EPYC).", "HSE06 single point of a slab, in VASP, 2 runs (28 to 29 atoms): 5,972 to 17,441 s each on 32 vCPUs (AMD EPYC).", "a search of a guest's sites under the faces on the learned potential PET-MAD (28 atoms): 42 s on 16 vCPUs (Intel Xeon).", "r²SCAN trial of moments, in VASP, 2 runs (29 atoms): 1,207 to 1,932 s each on 16 vCPUs (AMD EPYC).", "a search of a guest's sites in the crystal on the learned potential PET-MAD (28 atoms): 67 s on 16 vCPUs (Intel Xeon).", "r²SCAN relaxation of the crystal with its guest, in VASP, 6 runs (29 atoms): 916 to 7,282 s each on 16 vCPUs (AMD EPYC).", "r²SCAN relaxation of the crystal with its guest, from a shake, in VASP (29 atoms): 4,762 s on 16 vCPUs (AMD EPYC)."]}